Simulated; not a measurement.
{"material": "Cmm2 V₂MoO₈(010) on Cmc2₁ Ca₃Ti₂O₇(100)", "family": "junctions of semiconductors and insulators", "design": {"substrate": "Ca3Ti2O7", "film": "V2MoO8", "fit": 1}, "method": "One abrupt interface between two stoichiometric slabs in vacuum, at 0 K, with the film strained to the substrate. Indices are on the axes of each space group's standard setting. Each crystal was relaxed beforehand in r²SCAN+rVV10 in VASP. The learned potential PET-MAD ranked its faces and endings, and with D3 chose the arrangement, and but for magnetic metals and some other magnets set the film's thinning and inner displacements and each slab's far face, which DFT holds as they are. r²SCAN+rVV10 in our DFT code (PAW, 480 eV, dipole correction) relaxed up to 6 Å on each side of the interface, and the same atoms of each slab alone, for up to three pairs of endings. The values are those of the pair with the highest work of separation less the cost of its two cuts, which is the potential's less what the bare slabs gain in DFT. Band edges are those of the unstrained bulk crystals in HSE06, plus any spin–orbit shift from r²SCAN in VASP, lined up by the atoms' potentials in each slab's middle, and followed to the interface along any field there.", "check_against_measurements": {"summary": "The valence offsets were compared with published measurements on 103 pairs, whatever face was measured, and the conduction offsets on 40, many of them derived from measured gaps. They were 0.91 and 0.93 eV off (root mean square). Half of the valence offsets were within 0.38 eV, but 19 missed by over 1 eV, and the worst by 3.9 eV. Sorted afterwards, those with a face that is said to be made neutral by a partly filled plane, or with a warning of a field, did no better than predicting no change, and those with a gap of over 6 eV were about 1.2 eV off. The work and the dipole are unchecked. About a fifth of the library was added after this comparison: most of its magnets, ordered alloys and semimetals, every crystal of over 24 atoms, and those with Pr, Nd or a noble gas.", "properties": {"valence offset": {"bar": "missed, with a mean error in a change of 0.92 eV, against a bar of 0.35 and 1.76 for predicting no change", "least_change_taken_as_resolved": "0.95 eV"}, "conduction offset": {"bar": "missed, with a mean error in a change of 0.70 eV, against a bar of 0.35 and 1.42 for predicting no change", "least_change_taken_as_resolved": "0.95 eV"}}}, "known_limit": "Our DFT code often warns that a k-mesh, which is shifted off Γ, lacks the crystal's symmetry. For 107 bulk crystals with that warning, the HSE06 gaps were within 0.1 eV of VASP's. Its effect on the slabs is untested.", "warnings": ["Nothing tests how far the two crystals would react in time, or whether this interface could be grown. Other faces, endings or oxygen contents can give very different values."], "caution": "Some of these results are doubtful; see the notes after them.", "substrate": {"formula": "Ca3Ti2O7", "space_group": "Cmc2_1", "lattice_lengths_A": [19.41, 5.4, 5.436], "face": "(100)", "cells_in_the_ending": 1, "outer_planes_before_relaxing": "Ca₂O₂, Ti₂O₂ at 1.8 Å, O₂ at 2.2 Å", "on_the_relaxed_bare_face": "each element's outermost atom lies at a depth of 0.0 Å for O, 0.2 Å for Ca and 1.9 Å for Ti", "hse06_gap_eV": 4.03, "r2scan_rvv10_gap_without_spin_orbit_coupling_eV": 2.87, "spin_orbit_coupling_included": false, "bare_ionisation_energy_eV": 5.39, "bare_electron_affinity_eV": 1.35}, "film": {"formula": "V2MoO8", "space_group": "Cmm2", "lattice_lengths_A": [3.654, 19.198, 3.999], "face": "(010)", "cells_in_the_ending": 1, "outer_planes_before_relaxing": "O, VO at 0.4 Å, O at 2.1 Å", "on_the_relaxed_bare_face": "each element's outermost atom lies at a depth of 0.0 Å for O, 0.9 Å for V and 4.4 Å for Mo", "note": "The lattice lengths are the unstrained crystal's, and the bare levels the strained film's.", "hse06_gap_eV": 1.95, "r2scan_rvv10_gap_without_spin_orbit_coupling_eV": 1.01, "spin_orbit_coupling_included": true, "bare_ionisation_energy_eV": 9.19, "bare_electron_affinity_eV": 7.25}, "fit": "2 cells of V₂MoO₈(010) on 1 of Ca₃Ti₂O₇(100), with [101] along [010], in 29.4 Å² and 114 atoms; the film is strained by +4.9% and −4.2% in the plane and −0.9% along its normal", "values": {"valence_offset_eV": 0.66, "conduction_offset_eV": -1.42, "work_of_separation_J_per_m2": 2.16, "shortest_distance_across_A": 1.93, "interface_dipole_eV": 4.47, "alignment": "straddling (type I), with the lower conduction edge in V₂MoO₈ and the higher valence edge in V₂MoO₈"}, "standard_errors": {}, "definitions": {"valence_offset_eV": "The film's valence edge less the substrate's.", "conduction_offset_eV": "The film's conduction edge less the substrate's.", "work_of_separation_J_per_m2": "The energy to part the interface into two relaxed slabs, with the film still strained.", "shortest_distance_across_A": "The shortest distance between an atom of the substrate and one of the film.", "interface_dipole_eV": "How far joining raises the film's levels against the substrate's, from where a common vacuum level puts them."}, "search": ["the learned potential PET-MAD, with D3's dispersion, relaxed 32 placings, and has a work of separation of 2.16 J/m² for this one", "Ca₃Ti₂O₇ ends, before relaxing and in one cell of its face, in Ca₂O₂, Ti₂O₂ at 1.8 Å, O₂ at 2.2 Å", "V₂MoO₈ ends, before relaxing and in one cell of its face, in O, VO at 0.4 Å, O at 2.1 Å"], "other_endings": [], "bonding": "shortest distance across 1.93 Å (V–O, the film's atom first); contacts within 1.17 times their covalent radii and 0.7 Å of both atoms' shortest: V–O 6.8 per nm² at 1.93 Å, O–Ca 20.4 per nm² at 2.38–2.52 Å", "structure": {"cell_A": [[5.4, 0.0, 0.0], [0.0, 5.436, 0.0], [0.0, 0.0, 60.48]], "symbols": "O O Ca Ca O O Ti Ti O O Ca Ca O O O O Ti Ti O O Ca Ca O O O O Ca Ca O O Ti Ti O O Ca Ca O O O O Ti Ti O O Ca Ca O O O V O O Mo O O O O V O O V O O Mo O O O O V O O V O O Mo O O O O V O O V O O Mo O O O O V O O V O O Mo O O O O V O O V O O Mo O O O O V O", "substrate_atoms": 48, "positions_from_the_learned_potential_A": [[1.7, 2.78, 7.46], [3.7, 0.07, 7.46], [1.46, 0.46, 7.67], [3.95, 3.18, 7.67], [0.25, 4.52, 9.09], [5.15, 1.8, 9.09], [1.35, 2.98, 9.32], [4.05, 0.26, 9.32], [2.46, 1.29, 9.62], [2.95, 4.01, 9.62], [4.04, 2.73, 11.28], [1.36, 0.01, 11.28], [4.43, 0.29, 11.27], [0.97, 3.01, 11.27], [2.91, 4.06, 12.89], [2.49, 1.34, 12.89], [4.05, 0.23, 13.18], [1.35, 2.95, 13.18], [5.19, 1.77, 13.42], [0.21, 4.49, 13.42], [4.01, 3.12, 14.9], [1.39, 0.41, 14.9], [3.71, 0.1, 15.09], [1.69, 2.82, 15.09], [4.39, 2.82, 17.12], [1.01, 0.1, 17.12], [4.09, 0.41, 17.32], [1.31, 3.12, 17.32], [2.91, 4.49, 18.79], [2.49, 1.77, 18.79], [4.05, 2.95, 19.03], [1.35, 0.23, 19.03], [5.19, 1.34, 19.32], [0.21, 4.06, 19.32], [1.33, 2.73, 20.97], [4.07, 0.01, 20.97], [1.74, 0.29, 20.95], [3.66, 3.01, 20.95], [0.22, 4.05, 22.56], [5.18, 1.33, 22.56], [1.34, 0.25, 22.86], [4.06, 2.97, 22.86], [2.46, 1.78, 23.13], [2.94, 4.5, 23.13], [1.38, 3.18, 24.74], [4.02, 0.46, 24.74], [0.96, 0.07, 24.74], [4.43, 2.79, 24.74], [2.75, 3.91, 53.02], [1.35, 0.23, 52.69], [2.65, 1.19, 53.02], [4.05, 2.78, 50.95], [4.05, 3.18, 49.1], [2.69, 1.55, 49.1], [2.7, 4.27, 49.1], [1.33, 0.07, 47.25], [2.78, 1.36, 45.5], [4.19, 3.14, 45.52], [2.8, 4.16, 45.15], [4.15, 2.8, 43.54], [2.84, 4.5, 43.18], [1.43, 2.72, 43.2], [2.68, 4.15, 41.44], [2.72, 4.52, 39.59], [1.4, 2.83, 39.59], [4.06, 2.87, 39.59], [2.68, 4.15, 37.73], [1.43, 2.72, 35.98], [2.84, 4.49, 36.0], [4.15, 2.8, 35.64], [2.8, 4.16, 34.02], [1.49, 0.42, 33.67], [2.78, 1.36, 33.68], [4.03, 2.79, 31.93], [4.09, 3.29, 30.12], [2.32, 1.95, 30.22], [3.07, 4.67, 30.22], [1.64, 0.14, 28.3], [2.47, 1.66, 26.2], [4.12, 3.24, 26.61], [2.93, 4.38, 26.2], [0.05, 1.19, 53.02], [4.05, 2.95, 52.69], [5.35, 3.91, 53.02], [1.35, 0.07, 50.95], [1.35, 0.47, 49.1], [5.39, 4.26, 49.1], [0.0, 1.55, 49.1], [4.03, 2.79, 47.25], [0.08, 4.08, 45.5], [1.49, 0.42, 45.52], [0.1, 1.44, 45.15], [1.45, 0.08, 43.54], [0.14, 1.78, 43.18], [4.13, 5.43, 43.2], [5.38, 1.43, 41.44], [0.02, 1.81, 39.59], [4.1, 0.12, 39.59], [1.36, 0.15, 39.59], [5.38, 1.43, 37.73], [4.13, 0.0, 35.98], [0.14, 1.78, 36.0], [1.45, 0.08, 35.64], [0.1, 1.44, 34.02], [4.19, 3.14, 33.67], [0.08, 4.08, 33.68], [1.33, 0.07, 31.93], [1.31, 0.57, 30.12], [0.25, 4.03, 29.99], [5.15, 1.32, 29.99], [3.76, 2.86, 28.3], [0.12, 4.12, 26.71], [1.27, 0.52, 26.61], [5.28, 1.41, 26.71]], "relaxed_positions_A": [[1.7, 2.78, 7.46], [3.7, 0.07, 7.46], [1.46, 0.46, 7.67], [3.95, 3.18, 7.67], [0.25, 4.52, 9.09], [5.15, 1.8, 9.09], [1.35, 2.98, 9.32], [4.05, 0.26, 9.32], [2.46, 1.29, 9.62], [2.95, 4.01, 9.62], [4.04, 2.73, 11.28], [1.36, 0.01, 11.28], [4.43, 0.29, 11.27], [0.97, 3.01, 11.27], [2.91, 4.06, 12.89], [2.49, 1.34, 12.89], [4.05, 0.23, 13.18], [1.35, 2.95, 13.18], [5.19, 1.77, 13.42], [0.21, 4.49, 13.42], [4.01, 3.12, 14.9], [1.39, 0.41, 14.9], [3.71, 0.1, 15.09], [1.69, 2.82, 15.09], [4.39, 2.82, 17.12], [1.01, 0.1, 17.12], [4.09, 0.41, 17.32], [1.31, 3.12, 17.32], [2.91, 4.49, 18.79], [2.49, 1.77, 18.79], [4.05, 2.95, 19.03], [1.35, 0.23, 19.03], [5.19, 1.34, 19.32], [0.21, 4.06, 19.32], [1.33, 2.72, 20.97], [4.07, 0.01, 20.97], [1.74, 0.29, 20.96], [3.66, 3.01, 20.96], [0.22, 4.04, 22.57], [5.18, 1.32, 22.57], [1.34, 0.25, 22.85], [4.05, 2.96, 22.85], [2.46, 1.78, 23.14], [2.94, 4.5, 23.14], [1.38, 3.18, 24.74], [4.02, 0.47, 24.74], [0.96, 0.07, 24.75], [4.44, 2.79, 24.75], [2.76, 3.91, 53.03], [1.35, 0.23, 52.71], [2.66, 1.19, 53.03], [4.05, 2.78, 50.96], [4.05, 3.18, 49.11], [2.7, 1.54, 49.12], [2.71, 4.26, 49.11], [1.34, 0.07, 47.27], [2.78, 1.36, 45.51], [4.2, 3.13, 45.53], [2.81, 4.15, 45.17], [4.16, 2.79, 43.56], [2.85, 4.49, 43.2], [1.43, 2.71, 43.21], [2.69, 4.15, 41.46], [2.73, 4.52, 39.61], [1.4, 2.83, 39.6], [4.07, 2.87, 39.61], [2.69, 4.15, 37.75], [1.43, 2.71, 36.0], [2.85, 4.49, 36.02], [4.16, 2.79, 35.65], [2.81, 4.15, 34.04], [1.5, 0.41, 33.68], [2.78, 1.35, 33.7], [4.04, 2.79, 31.94], [4.08, 3.28, 30.12], [2.32, 1.95, 30.23], [3.06, 4.66, 30.24], [1.63, 0.15, 28.31], [2.47, 1.66, 26.21], [4.12, 3.23, 26.61], [2.93, 4.38, 26.21], [0.06, 1.19, 53.03], [4.05, 2.94, 52.71], [5.36, 3.91, 53.03], [1.35, 0.06, 50.96], [1.35, 0.46, 49.11], [5.4, 4.26, 49.12], [0.01, 1.54, 49.11], [4.04, 2.79, 47.27], [0.08, 4.07, 45.51], [1.5, 0.41, 45.53], [0.11, 1.43, 45.17], [1.46, 0.08, 43.56], [0.15, 1.77, 43.2], [4.13, 5.43, 43.21], [5.39, 1.43, 41.46], [0.03, 1.8, 39.61], [4.1, 0.11, 39.6], [1.37, 0.15, 39.61], [5.39, 1.43, 37.75], [4.13, -0.0, 36.0], [0.15, 1.77, 36.02], [1.46, 0.08, 35.65], [0.11, 1.43, 34.04], [4.2, 3.13, 33.68], [0.08, 4.07, 33.7], [1.34, 0.07, 31.94], [1.3, 0.56, 30.12], [0.24, 4.03, 30.0], [5.14, 1.31, 30.01], [3.76, 2.87, 28.3], [0.13, 4.11, 26.72], [1.27, 0.51, 26.61], [5.27, 1.39, 26.72]], "largest_force_eV_per_A": 0.069}, "notes_on_the_results": {"warnings": ["The slab of V₂MoO₈ carries a field, by which its levels are put 0.28 eV higher at the interface than in its middle. The values are less sure for that.", "In the slab of V₂MoO₈, the elements' potentials have shifted from the bulk's by amounts that differ by 0.36 eV, and their mean places its edges.", "Alone, the slab of V₂MoO₈ has rearranged, moving an atom of O by 1.5 Å. Its bare levels are that slab's, and the work is measured against it."]}, "run_times": ["structure search with the learned potential PET-MAD and D3 (114 atoms): 288 s on 16 vCPUs (Intel Xeon).", "r²SCAN+rVV10 potentials and edges of a bulk crystal in our DFT code, 2 runs (11 to 24 atoms): 9 to 14 s each on 16 vCPUs (AMD EPYC, Intel Xeon).", "HSE06 band edges of a bulk crystal in our DFT code (24 atoms): 19 s on 60 vCPUs (AMD EPYC).", "HSE06 band edges of a bulk crystal in our DFT code (11 atoms): 19 s on 16 vCPUs (Intel Xeon).", "r²SCAN+rVV10 relaxation of a slab in our DFT code, 3 runs (48 to 114 atoms): 59 to 825 s each on 16 vCPUs (Intel Xeon).", "r²SCAN+rVV10 single point of a slab in our DFT code, 3 runs (48 to 114 atoms): 23 to 92 s each on 16 vCPUs (Intel Xeon)."]}